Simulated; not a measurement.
{"title": "Diffusion of Pd through IrSi, as an interstitial", "series": ["Guests in IrSi, between the sites", "Pd in silicides, between the sites"], "method": "Plane-wave PAW DFT in our DFT code, in a neutral periodic cell of the ideal crystal, of fixed size, at 0 K, with no zero-point energy or spin–orbit coupling. The learned potential PET-OMat-S 1.0 proposed starting structures, and gives none of the values. r²SCAN relaxed them with quicker settings: a 2×2×2 k-mesh, a smearing of 0.2 eV, coarser grids, larger cores for a host's late metals, and plane waves that fade out around 390 eV. r²SCAN's energies are single points at those structures, on a 6×6×5 mesh (interpolated from a coarser one) with that cutoff at 570 eV and a search for lower electronic and magnetic states, and are extrapolated from a smearing of 0.1 eV to none. PBEsol, RPBE and optB86b-vdW gave single points on the coarse mesh, with spin only where r²SCAN has moments and with those structures stretched to each one's own lattice, and take r²SCAN's correction for the mesh.", "search": "The potential found 23 forms and tried 71 paths between them. r²SCAN then made 24 relaxations, screened the saddles that could matter by single points, and made 13 climbing-image elastic bands, from bent starts. No saddle's vibrations were calculated. The search lets the guest push out a host atom that stays near, but adds no other defect to the ideal crystal. This is diffusion through the perfect lattice, while in a real film grain boundaries are often much faster.", "definitions": "The migration barrier is the highest saddle of the lowest path found on which the guest can travel without end, over the defect's lowest form. The highest saddle over the guest's own element is the solution energy plus the barrier. The guest comes from face-centred cubic Pd. A relaxation volume is by how much the defect would swell the crystal at a fixed shape (which the bulk modulus also assumes), and directions are on the conventional cell's three axes.", "known_errors": "Interstitials' barriers in compounds haven't been checked against measurements. In tests, a final mesh 1.6 times as dense moved 9 barriers by 0.01 eV on average (0.4% of their size, and 0.03 eV at most), and 21 vacancies' formation energies by 0.03 eV on average (1.4% of their size, and 0.13 eV at most). Cells of twice the size moved 14 barriers by 0.09 eV on average (3.0% of their size, and 0.39 eV at most), and 12 vacancies' formation energies by 0.07 eV on average (2.3% of their size, and 0.29 eV at most). VASP in our DFT code's place moved 7 barriers by 0.01 eV on average (0.3% of their size, and 0.02 eV at most), and 4 vacancies' formation energies by 0.01 eV on average (0.3% of their size, and 0.02 eV at most). The search can miss a lower path or form. Of 53 routes that a test searched again, twice as hard and with other potentials, 4 ended with a saddle or a resting form over 0.1 eV lower, and 2 with one that much higher, by up to 23% of the barrier. ", "host": {"name": "IrSi", "structure": "MnP type", "space_group": "Pnma (62)", "r²SCAN lattice constants, Å": [5.54, 3.259, 6.265], "r²SCAN bulk modulus, GPa": 242, "supercell": "96 sites, at least 11.61 Å from their images", "formation energy, eV per atom": {"r²SCAN": -0.73, "PBEsol": -0.73, "RPBE": -0.66, "optB86b-vdW": -0.65}, "r²SCAN mean Bader charges, e": {"Ir": -1.32, "Si": 1.32}, "r²SCAN chemical potentials, in eV from the pure elements'": {"Ir-rich": {"Ir": 0.0, "Si": -1.46}, "Si-rich": {"Ir": -1.46, "Si": 0.0}}}, "values": {"migration barrier, eV": {"r²SCAN": 1.54, "PBEsol": 1.32, "RPBE": 1.51, "optB86b-vdW": 1.57}, "solution energy, eV": {"r²SCAN": 1.83, "PBEsol": 1.8, "RPBE": 1.6, "optB86b-vdW": 1.6}, "highest saddle over the guest's own element, eV": {"r²SCAN": 3.38, "PBEsol": 3.12, "RPBE": 3.11, "optB86b-vdW": 3.16}, "directions": "That barrier is for travel along [0 1 0] or any equivalent.", "migration barrier in all three dimensions, eV": {"r²SCAN": 2.2, "PBEsol": 2.2, "RPBE": 2.14, "optB86b-vdW": 2.2}, "with the guest never resting on a host atom's site": {"lowest such form over the lowest of all, eV": {"r²SCAN": 0.6, "PBEsol": 0.43, "RPBE": 0.61, "optB86b-vdW": 0.55}, "migration barrier from that form, eV": {"r²SCAN": 1.36, "PBEsol": 1.36, "RPBE": 1.22, "optB86b-vdW": 1.35}}, "agreement": "r²SCAN, PBEsol, RPBE and optB86b-vdW put the migration barrier from 1.32 to 1.57 eV, a spread of 16% of r²SCAN's value."}, "rates": {"about": "Each is log₁₀ of a rate in s⁻¹, as ν exp(−E/kT) with that functional's energy. ν is 3.6 THz, the frequency in a sine-shaped well of the limiting hop's r²SCAN height, length and mass. That leaves out the entropy and the number of equivalent hops, which can add two or more decades, and an error of 0.1 eV is 0.75 decades at 400 °C.", "one interstitial's passages over the highest saddle": {"100 °C": {"r²SCAN": -8.3, "PBEsol": -5.3, "RPBE": -7.8, "optB86b-vdW": -8.6}, "400 °C": {"r²SCAN": 1.0, "PBEsol": 2.7, "RPBE": 1.3, "optB86b-vdW": 0.8}, "800 °C": {"r²SCAN": 5.3, "PBEsol": 6.4, "RPBE": 5.5, "optB86b-vdW": 5.2}}}, "the lowest form, in r²SCAN": {"form": "The guest is on a site of Ir, 0.2 Å from its centre. An atom of Ir (2.8 Å from the guest) lies off the sites, 2.24 Å from an atom of Si.", "guest's nearest atoms' distances, Å": {"Si": [2.44, 2.52, 2.52, 2.71, 2.72, 2.93], "Ir": [2.78, 2.82, 2.88, 2.94, 2.94]}, "guest's Bader charge, e": -0.3, "guest's Bader volume, Å³": 15.9, "guest's moment, μB": 0.0, "relaxation volume, Å³": 20.3, "atoms around the guest (x y z from it, Å)": "Si 1.78 0.00 -1.67; Si -1.78 -1.63 -0.71; Si -1.78 1.63 -0.71; Si 1.00 -1.99 1.55; Si 1.00 1.99 1.55; Ir 1.00 0.00 2.59; Ir 2.75 0.00 0.62; Ir -2.78 0.00 0.76; Si -1.30 0.00 2.63; Ir -0.03 1.74 -2.37; Ir -0.04 -1.74 -2.37; Ir -0.10 3.44 0.16; Ir -0.10 -3.44 0.16"}, "the highest saddle, in r²SCAN": {"on a hop in which": "the guest moves 1.67 Å and an atom of Si moves 1.3 Å", "guest's nearest atoms' distances, Å": {"Si": [2.22, 2.32, 2.72, 2.74], "Ir": [2.57, 2.6, 2.69, 2.72]}, "guest's Bader charge, e": -0.64, "guest's Bader volume, Å³": 15.7, "guest's moment, μB": 0.0, "relaxation volume, Å³": 17.3, "atoms around the guest (x y z from it, Å)": "Si 0.36 -0.55 -2.12; Si -2.02 1.02 0.53; Ir -0.89 -0.77 2.28; Ir 2.04 -0.67 1.46; Ir -0.88 1.47 -2.08; Ir 1.92 1.26 -1.46; Si 0.16 2.69 -0.34; Si -1.77 -2.05 0.37; Si 0.85 0.96 2.83; Ir -0.91 -2.48 -1.90; Ir 1.87 -2.31 -1.39; Ir -0.86 2.67 1.88; Ir 1.92 2.51 1.32"}, "path": {"about": "Energies here are r²SCAN's with the quicker settings, over form A, which is the lowest with the final ones. These hops can be repeated without end, and each round advances the guest by 3.26 Å along [0 1 0] on average.", "forms": {"A": {"energy, eV": 0.0, "form": "The guest is on a site of Ir, 0.2 Å from its centre. An atom of Ir (2.8 Å from the guest) lies off the sites, 2.24 Å from an atom of Si."}, "B": {"energy, eV": 0.58, "form": "The guest lies off the sites, 1.75 Å from the nearest."}, "C": {"energy, eV": 1.27, "form": "The guest is on a site of Si, 0.29 Å from its centre. An atom of Si lies off the sites, 2.22 Å from the guest."}}, "hops": [{"from": "B", "to": "C", "in which": "the guest moves 1.67 Å and an atom of Si moves 1.3 Å", "top, eV": 1.5}, {"from": "C", "to": "B", "in which": "the guest moves 1.67 Å and an atom of Si moves 1.3 Å", "top, eV": 1.5}, {"from": "B", "to": "B", "in which": "an atom of Si moves 0.69 Å and an atom of Si moves 0.69 Å", "top, eV": 0.65}]}, "run_times": ["r²SCAN relaxation of the perfect supercell, in our DFT code (96 atoms): 40 s on 16 vCPUs (AMD EPYC).", "r²SCAN single points at the full cutoff, on the fine mesh with a search for lower electronic states, and on the coarse mesh, in our DFT code, 6 runs (96 to 97 atoms): 32 to 37 s each on one H100.", "single points in PBEsol, RPBE, optB86b-vdW, in our DFT code, 2 runs (96 to 97 atoms): 12 to 27 s each on one H100.", "relaxations of a reference crystal or molecule in each functional, in our DFT code, 8 runs (1 to 8 atoms): 6 to 105 s each on 8 vCPUs (AMD EPYC, Intel Xeon 6975P-C).", "a search for forms and paths with the learned potential PET-OMat-S 1.0, which only proposes structures, 2 runs (97 atoms): 510 to 1,043 s each on 8 vCPUs (AMD EPYC, Intel Xeon).", "a stretch of the search for the lowest path, which is many r²SCAN relaxations and elastic bands, in our DFT code (97 atoms): 227 s on one H100."]}